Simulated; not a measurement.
{"reaction": "Mo((CH3)3CN)2Cl2 + Zn(C2H5)2 → Mo((CH3)3CN)2(C2H5)Cl + Zn(C2H5)Cl", "what": "Exchange of ligands in the gas: Cl on Mo changes places with C2H5 on the Zn of Zn(C2H5)2.", "abbreviations": {"(CH3)3CN": "tert-butylimido, bound by N"}, "about": "One reaction of two uncharged molecules in the gas. The first is a precursor for atomic layer or chemical vapour deposition, a fragment of one or the product of its earlier exchanges, and the other a co-reactant, etchant, by-product or radical that it may meet. Such reactions run where doses overlap, and are only analogues of those on a surface. The reaction was listed by rule, so the same pair may react faster in another way, and its molecules may never have been made. Each is taken as a monomer, though some, such as BH3 and many of Al's, dimerise. Formulas show which atoms are joined, and no multiple bonds.", "method": {"program": "PySCF 2.15.1, in Gaussian basis sets with density fitting. Elements beyond Kr have scalar-relativistic core potentials, and lighter ones no relativity.", "search": "The learned potential OrbMol-v2 searched each molecule's shapes, conformers and spins. It sought the path from random guesses with the bonds half made, and by drawing the free molecules together, and followed each saddle down on both sides. Isomers of one complex are taken to interconvert freely.", "structures": "The lowest few forms of each molecule and the lowest path's saddles were relaxed in ωB97X-D3(BJ), in def2-TZVP with def2-SVP on C and H. So were that path's intermediates, and the reactants' complex and the deepest one where the potential binds them by over 34 kJ/mol, in one whole spin. That functional also gave the harmonic vibrations (by finite differences), the dipoles, the Mayer bond orders and the Hirshfeld charges, whose free atoms are spherical, spin-restricted Hartree–Fock ones.", "energies": "Single points on those structures in def2-TZVPD, with no counterpoise correction. ωB97M-V is the main method, and each molecule has the spin that is lowest in it. Open shells are unrestricted, and so is a singlet saddle, pair's complex or molecule with a partly filled d shell, where ωB97X-D3(BJ) finds that lower. Those states were tested for stability only in that functional, from which the others start. The d⁰ molecules of Cr, Ru and Os were tested too, unless a doubt says otherwise, but are taken as open shells only where all four functionals prefer that by 8 kJ/mol or more, since exact exchange favours it. Other singlet molecules are restricted and untested. r²SCAN has no exact exchange, and usually puts barriers too low. Spin–orbit coupling is left out, but for the levels of free O, OH and halogen atoms, which are from separate first-order PBE0 runs in our DFT code.", "thermal_terms": "Ideal gases at 1 bar, of rigid rotors with unscaled harmonic vibrations, each in one conformer. The entropy of modes under about 100 cm⁻¹ is damped by Grimme's formula. All the methods share these terms."}, "known_errors": ["Against measurements on small molecules, ωB97M-V missed three of our five marks. Its reaction enthalpies are off by 7 kJ/mol on average (8%) in 27 cases with no transition metal, which passed, and by 20 (24%) in 14 with one, which missed. Its 16 rates of abstraction are off threefold on average, which passed. Its 12 other rates are off twentyfold, and their changes between like cases by 106%, which missed. The worst are its only two of transition metals: Ti(NMe2)4 with NH3 is ten million times too slow, for no known reason, and Fe(CO)4 with H2, which changes spin, 20,000 times too fast. Its 20 activation energies are off by 7 kJ/mol (42%), which missed. In that order CCSD(T), which lacks that Ti case, is off by 6%, 16%, elevenfold, eightfold and 21%. Four more cases have no calculated rate. Nearly all the rates are of silanes and germanes, and none is of Mo, W, Ru, Rh or Ir, nor of an exchange between centres, a silylation, an addition to an oxo or a transfer of O.", "In 47 random cases with a rate, most of them small, a separate search from other random starts gave one over ten times higher in 1 (2%), by 300,000 times, and over ten times lower in 2.", "DFT refines only the potential's lowest saddle for a stage, unless that fails. "], "molecules": {"Mo((CH3)3CN)2Cl2": {"spin": "singlet", "reacting_bonds": ["Mo–Cl 2.29 Å, order 0.93"], "charges_e": ["Mo +0.70"], "dipole_D": 4.98, "symmetry_number": 2}, "Zn(C2H5)2": {"spin": "singlet", "reacting_bonds": ["Zn–C 1.96 Å, order 0.97"], "charges_e": ["Zn +0.48"], "dipole_D": 0.13, "symmetry_number": 2}, "Mo((CH3)3CN)2(C2H5)Cl": {"spin": "singlet", "reacting_bonds": ["Mo–C 2.11 Å, order 1.08"], "charges_e": ["Mo +0.69"], "dipole_D": 3.77, "symmetry_number": 1}, "Zn(C2H5)Cl": {"spin": "singlet", "reacting_bonds": ["Zn–Cl 2.11 Å, order 1.02"], "charges_e": ["Zn +0.50"], "dipole_D": 2.61, "symmetry_number": 1}}, "reaction_enthalpy_at_298_K_kJ_mol": {"ωB97M-V": -39.6, "PW6B95-D3(BJ)": -35.8, "PBE0-D3(BJ)": -36.6, "r²SCAN-D4": -32.9, "range": "6.7 kJ/mol, 18% of their mean size", "signs": "agree"}, "of_which_zero_point_kJ_mol": 1.3, "reaction_entropy_at_298_K_J_mol_K": -6.0, "ωB97M-V_reaction_free_energy_at_1_bar_kJ_mol": {"100 °C": -37.4, "200 °C": -37.0, "300 °C": -36.6, "400 °C": -36.2}, "paths": [{"whole_spin": "singlet", "tries": 287, "path": "The lowest found, which DFT didn't confirm whole, so it has no rate. A lower one may exist.", "stages": [{"no_saddle_in_DFT": "The potential has one between the reactants' complex and the products' complex. Its run crashed, or ran out of time or memory."}], "lowest_complexes_found": [{"what": "the products' complex", "enthalpy_over_the_free_reactants_at_298_K_kJ_mol": {"ωB97M-V": -111.0, "PW6B95-D3(BJ)": -108.0, "PBE0-D3(BJ)": -105.4, "r²SCAN-D4": -104.1, "range": "6.9 kJ/mol, 6% of their mean size", "signs": "agree"}, "entropy_at_298_K_J_mol_K": -210.4, "parting": ["Mo–Cl 2.61 Å, order 0.56", "Zn–C 3.96 Å, order 0.00"], "forming": ["Mo–C 2.14 Å, order 1.09", "Zn–Cl 2.31 Å, order 0.54"], "other_bonds_between_the_two": ["N–Zn 2.01 Å, order 0.52"], "charge_on_the_first_reactants_atoms_e": -0.08}, {"what": "the reactants' complex", "enthalpy_over_the_free_reactants_at_298_K_kJ_mol": {"ωB97M-V": -34.8, "PW6B95-D3(BJ)": -40.6, "PBE0-D3(BJ)": -33.7, "r²SCAN-D4": -32.3, "range": "8.3 kJ/mol, 23% of their mean size", "signs": "agree"}, "entropy_at_298_K_J_mol_K": -205.1, "parting": ["Mo–Cl 2.42 Å, order 0.84", "Zn–C 2.14 Å, order 0.51"], "forming": ["Mo–C 2.42 Å, order 0.60", "Zn–Cl 2.63 Å, order 0.22"], "other_bonds_between_the_two": ["N–Zn 2.25 Å, order 0.24"], "charge_on_the_first_reactants_atoms_e": -0.01}]}], "run_times": ["search over shapes, conformers and spins, with the learned potential OrbMol-v2, 2 runs (31 to 37 atoms): 95 to 370 s each on 16 vCPUs (AMD EPYC, Intel Xeon).", "ωB97X-D3(BJ) relaxations and vibrations, and single points in four functionals, in PySCF, 2 runs (31 to 37 atoms): 3,933 to 5,969 s each on 16 vCPUs (AMD EPYC).", "search over shapes, conformers and spins, with the learned potential OrbMol-v2, 2 runs (9 to 15 atoms): 19 to 30 s each on 4 vCPUs (AMD EPYC).", "ωB97X-D3(BJ) relaxations and vibrations, and single points in four functionals, in PySCF (15 atoms): 303 s on 8 vCPUs (AMD EPYC).", "ωB97X-D3(BJ) relaxations and vibrations, and single points in four functionals, in PySCF (9 atoms): 205 s on 4 vCPUs (AMD EPYC).", "search for a reaction's path, with the learned potential OrbMol-v2 (46 atoms): 2,615 s on 16 vCPUs (Intel Xeon).", "a saddle search in PySCF, with no result as it passed its time limit: 60,004 s on 32 vCPUs (AMD EPYC).", "a saddle search in PySCF, with no result as it passed its time limit: 60,004 s on 60 vCPUs (Intel Xeon).", "ωB97X-D3(BJ) relaxation of a complex, its vibrations, and single points in four functionals, in PySCF, 2 runs (46 atoms): 18,152 to 28,728 s each on 32 vCPUs (AMD EPYC).", "search for a reaction's path, with the learned potential OrbMol-v2 (46 atoms): 3,197 s on 32 vCPUs (AMD EPYC)."]}